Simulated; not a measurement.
{"subject": "Diffusion of C as an interstitial along the Σ3 (112)[1-10] symmetric tilt boundary of Al3Sc (L12)", "series": ["Interstitials diffusing along the Σ3 (112)[1-10] symmetric tilt boundary of Al3Sc (L12), in which the moving element changes", "Diffusion of C as an interstitial along grain boundaries of Al3Sc (L12), in which the boundary changes"], "method": "Plane-wave PAW r²SCAN, at a cutoff of 390 eV, with no spin–orbit coupling, zero-point energy, tunnelling or entropy. The periodic cell has 240 sites and one defect, 13.6 Å from its images. Its size is fixed, as are the atoms at its second boundary, 12.8 Å away. The perfect crystal's cell has 108 sites, and meshes that are about as dense. A learned potential proposed the defect's forms and the hops between them, some of several atoms at once, within about 4.5 Å of the boundary. An optimiser of ours then relaxed on r²SCAN's forces the forms that might be lowest, and the forms and saddles of the lowest routes, aiming at 0.03 eV/Å, on 2 k-points and with a Gaussian smearing of 0.25 eV. Those runs had no spin. Hops in which atoms pass from site to site in a ring round the cell, or that take an antisite about half its width from the rest of the defect, were left out. Each relaxed hop was traced from end to end, in steps that move no atom by more than about 1 Å, so a short one may have no points but its ends and its top. No frequencies were calculated. Each energy is a single point on 15 k-points, with a search for lower electronic states, extrapolated from a smearing of 0.15 eV. There the program solves a few k-points and interpolates to the rest, and the search's trials take a coarser mesh. The other methods are such single points on r²SCAN's deciding structures, on 15 k-points, scaled to their own volume of Al3Sc: PBEsol (390 eV, lengths × 0.9961) and RPBE (390 eV, lengths × 1.0128). Lengths, charges and moments are r²SCAN's. A route is a chain of hops that carries C on without end, at least partly along the named direction, and its migration barrier is its highest point over that defect's lowest form. Each migration barrier counts from the lowest state in its own cell, so where the boundary binds the mover it can have a higher one than the crystal and still carry more.", "known_errors": "In random cases without a gap, a second search, twice as hard and on another potential, changed the easiest direction's value by 0.03 eV on average (2% of the mean value), and by over 0.1 eV in 4 of 32, and the other direction's by 0.02 eV on average (1% of the mean value), and by over 0.1 eV in 3 of 32. In tests, mostly of metals' grain boundaries, a new search in a cell of about twice the area changed the easiest direction's value by 0.15 eV on average (8% of the mean value), and by over 0.1 eV in 7 of 12, and the other direction's by 0.13 eV on average (6% of the mean value), and by over 0.1 eV in 3 of 11. One ordered boundary or interface at 0 K isn't a real one, which is more disordered and has many routes.", "lab_check": "Too few measurements could be compared to pass or fail our migration barriers in conducting compounds. The mean error of r²SCAN was 1.56 eV for 3 loosely measured activation energies of guests in films of TiN (205% of their size, with all of ours too high). Such measurements disagree widely, and a film may have open gaps between its grains.", "clean_boundary": {"method": "r²SCAN", "crystal": "L12", "sigma": 3, "disorientation_deg": 60.0, "energy_J_m2": 0.94, "excess_volume_A": 0.29, "roomiest_hole_radius_A": 2.17, "roomiest_hole_radius_in_the_bulk_A": 2.04, "repeat_in_coincidence_cells": 2, "found_by": "A search of 9,263 trials on interatomic potentials, ranked by the learned PET-MAD, varied the grains' slide, the boundary's number of atoms and its repeat, at the crystal's composition. r²SCAN relaxed the lowest candidates, and this is the lowest of those that ended soundly, or the simplest that ties with it. Another form lies within 3% of its energy.", "parted_faces": "That work of separation is to the faces that its cut leaves. "}, "in_the_perfect_crystal": [{"defect": "C as an interstitial", "searched": {"PET-MAD": {"starts": 29, "forms": 3, "paths": 36}, "r²SCAN": {"forms": 3, "paths": 3}}, "forms": [{"form": "A", "C": {"neighbours_A": {"Al": [2.03, 2.03, 2.03, 2.03], "Sc": [2.17, 2.17]}, "next_atom_beyond_those_A": 3.58, "Voronoi_volume_A3": 8.9, "Bader_charge_e": -3.26}, "over_the_lowest_form_eV": {"r²SCAN": 0.0}}, {"form": "B", "C": {"neighbours_A": {"Al": [1.88, 1.88, 2.11, 2.12]}, "next_atom_beyond_those_A": 2.43, "Voronoi_volume_A3": 9.7, "Bader_charge_e": -3.13}, "over_the_lowest_form_eV": {"r²SCAN": 1.51}}], "main_hops": [{"hop": 1, "between_forms": ["B", "B"], "atoms_that_move_A": [["C", 1.8]], "C_at_the_top": {"neighbours_A": {"Al": [1.91, 2.13, 2.17, 2.17, 2.21]}, "next_atom_beyond_those_A": 2.99, "Voronoi_volume_A3": 10.8}, "top_over_its_two_ends_eV": {"r²SCAN": [0.3, 0.3]}, "top_over_the_lowest_form_eV": {"r²SCAN": 1.81}}, {"hop": 2, "between_forms": ["A", "B"], "atoms_that_move_A": [["C", 1.61]], "C_at_the_top": {"neighbours_A": {"Al": [1.87, 1.87, 2.37], "Sc": [2.14, 2.33]}, "next_atom_beyond_those_A": 2.91, "Voronoi_volume_A3": 10.5, "Bader_charge_e": -2.75}, "top_over_its_two_ends_eV": {"r²SCAN": [1.98, 0.47]}, "top_over_the_lowest_form_eV": {"r²SCAN": 1.98}}], "lowest_route_in_any_direction": {"hops_in_a_repeat": 3, "repeat_A": 4.09, "highest_hop": 2, "migration_barrier_eV": {"r²SCAN": 1.98, "PBEsol": 1.91, "RPBE": 1.75}}}], "at_the_boundary": [{"defect": "C as an interstitial", "searched": {"PET-MAD": {"starts": 174, "forms": 62, "paths": 687}, "r²SCAN": {"forms": 13, "paths": 10, "further_tops_looked_at": 30}}, "forms": [{"form": "A", "C": {"height_A": 1.79, "neighbours_A": {"Al": [1.98, 1.98, 2.06], "Sc": [2.18, 2.23, 2.36]}, "next_atom_beyond_those_A": 3.47, "Voronoi_volume_A3": 9.8}, "over_the_lowest_form_eV": {"r²SCAN": 0.0}}, {"form": "B", "C": {"height_A": 0.91, "neighbours_A": {"Al": [1.95, 1.95, 2.08], "Sc": [2.17, 2.24, 2.47]}, "next_atom_beyond_those_A": 3.46, "Voronoi_volume_A3": 10.0, "Bader_charge_e": -3.01}, "over_the_lowest_form_eV": {"r²SCAN": 0.17}}, {"form": "C", "C": {"height_A": 0.8, "neighbours_A": {"Al": [1.99, 1.99, 2.09, 2.09], "Sc": [2.38, 2.38]}, "next_atom_beyond_those_A": 3.31, "Voronoi_volume_A3": 10.3, "Bader_charge_e": -3.14}, "over_the_lowest_form_eV": {"r²SCAN": 0.41}}, {"form": "D", "C": {"height_A": 0.17, "neighbours_A": {"Al": [2.03, 2.05, 2.15, 2.26, 2.27, 2.34]}, "next_atom_beyond_those_A": 2.62, "Voronoi_volume_A3": 9.9, "Bader_charge_e": -3.3}, "over_the_lowest_form_eV": {"r²SCAN": 0.83}}, {"form": "E", "C": {"height_A": 1.03, "neighbours_A": {"Al": [1.98, 2.2, 2.26], "Sc": [2.13, 2.3, 2.53]}, "next_atom_beyond_those_A": 2.95, "Voronoi_volume_A3": 11.1, "Bader_charge_e": -2.65}, "over_the_lowest_form_eV": {"r²SCAN": 0.88}}, {"form": "F", "C": {"height_A": 0.89, "neighbours_A": {"Al": [1.91, 2.06, 2.12], "Sc": [2.07, 2.2]}, "next_atom_beyond_those_A": 2.97, "Voronoi_volume_A3": 10.9, "Bader_charge_e": -2.81}, "over_the_lowest_form_eV": {"r²SCAN": 0.94}}, {"form": "G", "C": {"height_A": 2.0, "neighbours_A": {"Al": [1.95, 2.13, 2.21], "Sc": [2.13, 2.35, 2.5]}, "next_atom_beyond_those_A": 3.19, "Voronoi_volume_A3": 10.9, "Bader_charge_e": -2.76}, "over_the_lowest_form_eV": {"r²SCAN": 1.11}}, {"form": "H", "C": {"height_A": 0.05, "neighbours_A": {"Al": [1.9, 2.08, 2.15], "Sc": [2.06, 2.19]}, "next_atom_beyond_those_A": 3.1, "Voronoi_volume_A3": 11.1, "Bader_charge_e": -2.76}, "over_the_lowest_form_eV": {"r²SCAN": 1.12}}, {"form": "I", "C": {"height_A": 0.42, "neighbours_A": {"Al": [1.92, 1.96, 2.1], "Sc": [2.1, 2.25]}, "next_atom_beyond_those_A": 3.11, "Voronoi_volume_A3": 11.3}, "over_the_lowest_form_eV": {"r²SCAN": 1.18}}], "main_hops": [{"hop": 1, "between_forms": ["G", "F"], "atoms_that_move_A": [["C", 2.32]], "C_at_the_top": {"height_A": 1.77, "neighbours_A": {"Al": [2.03, 2.05, 2.26], "Sc": [2.14, 2.32]}, "next_atom_beyond_those_A": 2.81, "Voronoi_volume_A3": 11.7, "Bader_charge_e": -2.72}, "top_over_its_two_ends_eV": {"r²SCAN": [0.19, 0.35]}, "top_over_the_lowest_form_eV": {"r²SCAN": 1.3}}, {"hop": 2, "between_forms": ["E", "C"], "atoms_that_move_A": [["C", 2.48]], "C_at_the_top": {"height_A": 1.14, "neighbours_A": {"Al": [1.99, 2.17, 2.24], "Sc": [2.14, 2.36]}, "next_atom_beyond_those_A": 2.99, "Voronoi_volume_A3": 12.2, "Bader_charge_e": -2.54}, "top_over_its_two_ends_eV": {"r²SCAN": [0.42, 0.89]}, "top_over_the_lowest_form_eV": {"r²SCAN": 1.3}}, {"hop": 3, "between_forms": ["B", "H"], "atoms_that_move_A": [["C", 2.68]], "C_at_the_top": {"height_A": 0.54, "neighbours_A": {"Al": [1.96, 2.14, 2.19], "Sc": [2.11, 2.19]}, "next_atom_beyond_those_A": 2.89, "Voronoi_volume_A3": 11.5, "Bader_charge_e": -2.67}, "top_over_its_two_ends_eV": {"r²SCAN": [1.15, 0.2]}, "top_over_the_lowest_form_eV": {"r²SCAN": 1.32}}, {"hop": 4, "between_forms": ["H", "F"], "atoms_that_move_A": [["C", 1.3]], "C_at_the_top": {"height_A": 0.36, "neighbours_A": {"Al": [1.89, 1.94], "Sc": [2.03, 2.08]}, "next_atom_beyond_those_A": 3.03, "Voronoi_volume_A3": 12.0, "Bader_charge_e": -2.48}, "top_over_its_two_ends_eV": {"r²SCAN": [0.23, 0.4]}, "top_over_the_lowest_form_eV": {"r²SCAN": 1.34}}, {"hop": 5, "between_forms": ["I", "B"], "atoms_that_move_A": [["C", 1.94]], "C_at_the_top": {"height_A": 0.07, "neighbours_A": {"Al": [1.94, 2.02], "Sc": [2.06, 2.19]}, "next_atom_beyond_those_A": 2.66, "Voronoi_volume_A3": 11.9}, "top_over_its_two_ends_eV": {"r²SCAN": [0.33, 1.34]}, "top_over_the_lowest_form_eV": {"r²SCAN": 1.51}}, {"hop": 6, "between_forms": ["D", "H"], "atoms_that_move_A": [["C", 1.94]], "C_at_the_top": {"height_A": 0.3, "neighbours_A": {"Al": [1.93, 1.98, 2.09, 2.47], "Sc": [2.1]}, "next_atom_beyond_those_A": 2.94, "Voronoi_volume_A3": 11.2, "Bader_charge_e": -2.88}, "top_over_its_two_ends_eV": {"r²SCAN": [0.83, 0.54]}, "top_over_the_lowest_form_eV": {"r²SCAN": 1.66}}, {"hop": 7, "between_forms": ["D", "I"], "atoms_that_move_A": [["C", 2.39]], "C_at_the_top": {"height_A": 0.39, "neighbours_A": {"Al": [1.96, 2.01, 2.19, 2.35, 2.54], "Sc": [2.32]}, "next_atom_beyond_those_A": 2.81, "Voronoi_volume_A3": 10.7}, "top_over_its_two_ends_eV": {"r²SCAN": [1.22, 0.87]}, "top_over_the_lowest_form_eV": {"r²SCAN": 2.05}}], "lowest_route_along_[1-10]": {"hops_in_a_repeat": 12, "repeat_A": {"[1-10]": 11.56, "[11-1]": 0.0}, "highest_hop": 4, "migration_barrier_eV": {"r²SCAN": 1.34, "PBEsol": 1.39, "RPBE": 1.21}}, "lowest_route_along_[11-1]": {"hops_in_a_repeat": 4, "repeat_A": {"[1-10]": 0.0, "[11-1]": 7.08}, "highest_hop": 7, "migration_barrier_eV": {"r²SCAN": 2.05, "PBEsol": 1.91, "RPBE": 1.85}}}], "result": {"in the perfect crystal": {"migration_barrier_eV": {"r²SCAN": 1.98, "PBEsol": 1.91, "RPBE": 1.75}}, "along [1-10]": {"migration_barrier_eV": {"r²SCAN": 1.34, "PBEsol": 1.39, "RPBE": 1.21}}, "along [11-1]": {"migration_barrier_eV": {"r²SCAN": 2.05, "PBEsol": 1.91, "RPBE": 1.85}}, "segregation_energy_eV_negative_if_bound": {"r²SCAN": -0.79, "PBEsol": -0.71, "RPBE": -0.68}, "easiest_top_over_the_lowest_state_in_the_perfect_crystal_eV": {"r²SCAN": 0.55, "PBEsol": 0.68, "RPBE": 0.53}, "easiest_direction_less_the_perfect_crystal_eV": {"r²SCAN": -0.63, "PBEsol": -0.51, "RPBE": -0.55}, "agreement": "The methods agree on the sign. In r²SCAN, PBEsol and RPBE the migration barrier is lower along the boundary. They span 0.12 eV, or 19% of the largest.", "with_the_segregation_energy_counted": {"about": "That difference plus the segregation energy is the change in the activation energy of the flux that this defect carries, while it's dilute and in equilibrium with the perfect crystal. A strongly bound one soon fills its sites, and then gains less. Another defect may carry more.", "easiest_direction_less_the_perfect_crystal_eV": {"r²SCAN": -1.42, "PBEsol": -1.23, "RPBE": -1.23}, "agreement": "The methods agree on the sign. In r²SCAN, PBEsol and RPBE that flux has a lower activation energy along the boundary. They span 0.19 eV, or 13% of the largest."}, "log10_rates": {"about": "The common logarithm of (kT/h) exp(−E/kT), per second, with that migration barrier as E. The prefactor is assumed, and entropies and correlation are left out, so it may be off by a few powers of ten. It's for a defect that is already there.", "at_100_C": {"easiest direction": {"r²SCAN": -5.2, "PBEsol": -5.9, "RPBE": -3.5, "spread": 2.4}, "perfect crystal": {"r²SCAN": -13.9, "PBEsol": -12.9, "RPBE": -10.7, "spread": 3.2}}, "at_400_C": {"easiest direction": {"r²SCAN": 3.1, "PBEsol": 2.7, "RPBE": 4.1, "spread": 1.4}, "perfect crystal": {"r²SCAN": -1.7, "PBEsol": -1.2, "RPBE": 0.0, "spread": 1.7}}}}, "structures": {"of": "C as an interstitial, at the boundary, relaxed in r²SCAN", "cell_A": [[11.5587, 7.0782, 0.0], [-11.5587, 7.0782, 0.0], [0.0, 0.0, 25.6101]], "boundary_at_z_A": 12.81, "symbols": "Sc Al Al Al Al Sc Sc Al Al Al Al Al Sc Sc Al Al Al Al Al Al Sc Al Al Al Al Sc Sc Al Al Al Al Al Sc Sc Al Al Al Al Al Al Al Al Sc Sc Al Al Al Al Al Al Sc Sc Al Al Al Al Sc Al Al Sc Al Al Al Al Al Al Sc Sc Al Al Al Al Sc Al Al Sc Al Al Al Al Sc Sc Al Al Al Al Al Al Sc Al Al Al Al Sc Sc Al Al Al Al Al Al Al Sc Sc Al Al Al Al Al Al Sc Sc Al Al Al Al Sc Al Al Sc Al Al Al Al Al Al Sc Sc Al Al Al Al Sc Al Al Sc Al Al Al Al Al Al Sc Sc Al Al Al Al Al Al Sc Sc Al Al Al Al Sc Al Al Sc Al Al Al Al Al Al Sc Sc Al Al Al Al Sc Al Al Sc Al Al Al Al Sc Sc Al Al Al Al Al Al Sc Al Al Al Al Sc Sc Al Al Al Al Al Al Al Sc Sc Al Al Al Al Al Al Sc Sc Al Al Al Al Sc Al Al Sc Al Al Al Al Al Al Sc Sc Al Al Al Al Sc Al Al Sc Al Al Al Al C", "lowest_form_A": [[0.0, 2.24, 0.12], [4.39, 4.61, 0.35], [7.17, 4.61, 0.35], [1.48, 4.7, 0.42], [10.07, 4.7, 0.42], [2.96, 2.21, 0.86], [8.6, 2.21, 0.86], [5.78, 2.12, 0.87], [1.39, 7.02, 1.83], [10.17, 7.02, 1.83], [7.18, 6.94, 1.86], [4.37, 6.94, 1.86], [2.88, 4.8, 23.65], [8.68, 4.8, 23.65], [5.78, 4.84, 23.7], [0.0, 4.73, 23.75], [10.0, 0.05, 24.72], [7.21, 0.09, 24.72], [4.35, 0.09, 24.72], [1.56, 0.05, 24.72], [0.0, 9.32, 0.12], [4.39, 11.69, 0.35], [7.17, 11.69, 0.35], [1.48, 11.78, 0.42], [10.07, 11.78, 0.42], [2.96, 9.29, 0.86], [8.6, 9.29, 0.86], [5.78, 9.2, 0.87], [1.39, 14.1, 1.83], [10.17, 14.1, 1.83], [7.18, 14.02, 1.86], [4.37, 14.02, 1.86], [2.88, 11.88, 23.65], [8.68, 11.88, 23.65], [5.78, 11.91, 23.7], [0.0, 11.81, 23.75], [10.0, 7.13, 24.72], [7.21, 7.17, 24.72], [4.35, 7.17, 24.72], [1.56, 7.13, 24.72], [8.66, 4.57, 2.74], [2.9, 4.57, 2.74], [5.78, 4.56, 2.78], [0.0, 4.61, 2.78], [1.42, 2.22, 3.41], [10.14, 2.22, 3.41], [7.23, 2.2, 3.47], [4.34, 2.2, 3.47], [0.0, 6.98, 4.35], [5.78, 6.96, 4.35], [8.68, 6.96, 4.36], [2.89, 6.96, 4.36], [1.45, 4.61, 5.22], [10.12, 4.62, 5.22], [7.23, 4.6, 5.22], [4.34, 4.6, 5.23], [0.01, 2.25, 5.98], [8.68, 2.25, 5.98], [2.89, 2.25, 5.99], [5.79, 2.23, 6.0], [4.33, 6.94, 6.86], [7.24, 6.94, 6.86], [10.13, 6.96, 6.87], [1.45, 6.96, 6.87], [0.01, 4.61, 7.75], [5.79, 4.58, 7.75], [2.9, 4.6, 7.76], [8.68, 4.6, 7.76], [7.24, 2.21, 8.47], [4.34, 2.21, 8.47], [10.14, 2.23, 8.48], [1.44, 2.24, 8.48], [5.79, 6.94, 9.33], [8.67, 6.94, 9.38], [2.91, 6.94, 9.38], [0.01, 6.97, 9.4], [1.51, 4.68, 10.4], [10.07, 4.69, 10.37], [7.21, 4.65, 10.48], [4.37, 4.65, 10.47], [8.69, 2.26, 10.85], [2.9, 2.25, 10.85], [5.8, 2.23, 10.88], [0.0, 2.36, 10.98], [1.55, 7.02, 11.92], [4.38, 7.0, 11.9], [7.22, 6.98, 11.91], [10.0, 7.02, 11.91], [0.06, 4.77, 13.04], [7.18, 2.46, 13.15], [4.44, 2.46, 13.13], [10.09, 2.35, 13.22], [1.5, 2.32, 13.21], [8.62, 4.85, 13.66], [3.03, 4.9, 13.59], [5.84, 4.98, 13.67], [10.2, 0.03, 14.65], [1.37, 0.01, 14.62], [4.35, 0.15, 14.64], [7.19, 0.14, 14.66], [2.9, 2.57, 15.52], [8.66, 2.52, 15.55], [5.78, 2.54, 15.57], [-0.04, 2.44, 15.6], [10.13, 4.86, 16.23], [1.38, 4.9, 16.2], [4.38, 4.9, 16.29], [7.24, 4.89, 16.28], [-0.01, 0.09, 17.17], [5.76, 0.14, 17.15], [2.87, 0.14, 17.14], [8.66, 0.13, 17.17], [10.1, 2.47, 18.03], [1.43, 2.46, 18.06], [4.32, 2.5, 18.04], [7.22, 2.48, 18.04], [-0.01, 4.82, 18.78], [2.89, 4.81, 18.77], [8.68, 4.83, 18.8], [5.78, 4.85, 18.81], [7.22, 0.14, 19.67], [4.32, 0.14, 19.66], [1.44, 0.12, 19.68], [10.11, 0.12, 19.67], [-0.0, 2.47, 20.56], [5.78, 2.49, 20.56], [8.66, 2.48, 20.58], [2.89, 2.48, 20.57], [4.33, 4.87, 21.28], [7.23, 4.87, 21.28], [1.43, 4.84, 21.28], [10.13, 4.84, 21.29], [5.78, 0.13, 22.14], [2.9, 0.13, 22.19], [8.65, 0.13, 22.19], [-0.0, 0.1, 22.22], [10.06, 2.38, 23.18], [1.49, 2.38, 23.18], [4.36, 2.42, 23.29], [7.2, 2.42, 23.29], [8.66, 11.65, 2.74], [2.9, 11.65, 2.74], [5.78, 11.64, 2.78], [0.0, 11.69, 2.78], [1.42, 9.3, 3.41], [10.14, 9.3, 3.41], [7.23, 9.28, 3.47], [4.34, 9.27, 3.47], [0.0, 14.06, 4.35], [5.78, 14.03, 4.36], [8.68, 14.04, 4.36], [2.89, 14.04, 4.36], [1.45, 11.69, 5.22], [10.12, 11.69, 5.22], [7.23, 11.68, 5.23], [4.34, 11.68, 5.23], [0.0, 9.33, 5.98], [8.68, 9.32, 5.99], [2.89, 9.32, 5.98], [5.78, 9.31, 6.0], [4.34, 14.02, 6.86], [7.24, 14.02, 6.86], [10.13, 14.04, 6.87], [1.45, 14.04, 6.87], [0.01, 11.69, 7.75], [5.79, 11.66, 7.75], [2.9, 11.68, 7.76], [8.67, 11.68, 7.77], [7.23, 9.29, 8.46], [4.33, 9.28, 8.46], [10.14, 9.31, 8.48], [1.44, 9.31, 8.47], [5.79, 14.01, 9.33], [8.67, 14.02, 9.39], [2.92, 14.02, 9.37], [0.02, 14.06, 9.42], [1.5, 11.75, 10.36], [10.08, 11.76, 10.39], [7.21, 11.73, 10.49], [4.36, 11.73, 10.47], [8.67, 9.34, 10.84], [2.89, 9.33, 10.84], [5.78, 9.32, 10.88], [0.01, 9.41, 10.94], [1.59, 14.05, 11.9], [4.37, 14.04, 11.91], [7.23, 14.05, 11.92], [10.02, 14.08, 11.93], [0.0, 11.9, 12.92], [7.16, 9.54, 13.15], [4.39, 9.54, 13.15], [10.02, 9.44, 13.22], [1.49, 9.47, 13.21], [8.61, 11.93, 13.68], [2.96, 11.94, 13.67], [5.79, 12.04, 13.67], [10.16, 7.11, 14.63], [1.41, 7.2, 14.63], [4.41, 7.23, 14.67], [7.21, 7.22, 14.67], [2.9, 9.59, 15.55], [8.63, 9.59, 15.56], [5.77, 9.61, 15.58], [-0.0, 9.56, 15.58], [10.07, 11.94, 16.26], [1.43, 11.94, 16.23], [4.33, 11.97, 16.28], [7.21, 11.97, 16.28], [-0.02, 7.18, 17.14], [5.79, 7.21, 17.16], [2.89, 7.2, 17.15], [8.68, 7.2, 17.17], [10.09, 9.54, 18.06], [1.44, 9.54, 18.03], [4.33, 9.56, 18.03], [7.22, 9.56, 18.04], [-0.0, 11.9, 18.79], [2.88, 11.92, 18.79], [8.66, 11.92, 18.8], [5.77, 11.94, 18.8], [7.23, 7.21, 19.67], [4.33, 7.21, 19.66], [1.44, 7.18, 19.66], [10.12, 7.2, 19.68], [-0.0, 9.54, 20.55], [5.77, 9.57, 20.56], [8.66, 9.56, 20.58], [2.89, 9.55, 20.57], [4.32, 11.94, 21.28], [7.22, 11.95, 21.28], [1.43, 11.92, 21.29], [10.12, 11.92, 21.29], [5.78, 7.21, 22.14], [2.9, 7.2, 22.19], [8.65, 7.21, 22.19], [0.0, 7.18, 22.2], [10.06, 9.46, 23.18], [1.49, 9.46, 23.18], [4.36, 9.49, 23.29], [7.2, 9.5, 23.3], [1.49, 3.73, 14.6]], "top_of_the_easiest_route_A": [[0.0, 2.24, 0.12], [4.39, 4.61, 0.35], [7.17, 4.61, 0.35], [1.48, 4.7, 0.42], [10.07, 4.7, 0.42], [2.96, 2.21, 0.86], [8.6, 2.21, 0.86], [5.78, 2.12, 0.87], [1.39, 7.02, 1.83], [10.17, 7.02, 1.83], [7.18, 6.94, 1.86], [4.37, 6.94, 1.86], [2.88, 4.8, 23.65], [8.68, 4.8, 23.65], [5.78, 4.84, 23.7], [0.0, 4.73, 23.75], [10.0, 0.05, 24.72], [7.21, 0.09, 24.72], [4.35, 0.09, 24.72], [1.56, 0.05, 24.72], [0.0, 9.32, 0.12], [4.39, 11.69, 0.35], [7.17, 11.69, 0.35], [1.48, 11.78, 0.42], [10.07, 11.78, 0.42], [2.96, 9.29, 0.86], [8.6, 9.29, 0.86], [5.78, 9.2, 0.87], [1.39, 14.1, 1.83], [10.17, 14.1, 1.83], [7.18, 14.02, 1.86], [4.37, 14.02, 1.86], [2.88, 11.88, 23.65], [8.68, 11.88, 23.65], [5.78, 11.91, 23.7], [0.0, 11.81, 23.75], [10.0, 7.13, 24.72], [7.21, 7.17, 24.72], [4.35, 7.17, 24.72], [1.56, 7.13, 24.72], [8.65, 4.57, 2.74], [2.9, 4.57, 2.73], [5.78, 4.56, 2.77], [-0.0, 4.61, 2.77], [1.42, 2.22, 3.4], [10.13, 2.22, 3.4], [7.22, 2.2, 3.46], [4.33, 2.2, 3.46], [-0.01, 6.99, 4.33], [5.77, 6.96, 4.35], [8.67, 6.97, 4.35], [2.88, 6.97, 4.35], [1.44, 4.62, 5.19], [10.11, 4.63, 5.22], [7.22, 4.62, 5.22], [4.33, 4.61, 5.21], [-0.02, 2.25, 5.95], [8.66, 2.26, 5.97], [2.87, 2.25, 5.97], [5.77, 2.24, 5.99], [4.33, 6.96, 6.84], [7.22, 6.96, 6.86], [10.11, 6.97, 6.86], [1.43, 6.98, 6.83], [-0.02, 4.61, 7.68], [5.77, 4.6, 7.74], [2.89, 4.61, 7.69], [8.65, 4.62, 7.76], [7.2, 2.23, 8.46], [4.31, 2.23, 8.46], [10.1, 2.26, 8.45], [1.42, 2.25, 8.45], [5.75, 6.96, 9.35], [8.64, 6.97, 9.38], [2.87, 6.96, 9.35], [-0.06, 6.99, 9.3], [1.4, 4.65, 10.14], [10.04, 4.71, 10.37], [7.18, 4.67, 10.48], [4.34, 4.66, 10.4], [8.65, 2.29, 10.83], [2.86, 2.29, 10.84], [5.76, 2.26, 10.89], [-0.0, 2.34, 10.94], [1.37, 7.21, 11.67], [4.26, 6.98, 11.96], [7.18, 6.99, 11.92], [9.98, 7.04, 11.92], [0.01, 4.83, 12.8], [7.17, 2.46, 13.16], [4.39, 2.4, 13.16], [10.09, 2.36, 13.2], [1.49, 2.36, 13.24], [8.62, 4.86, 13.67], [3.02, 4.78, 13.87], [5.83, 4.98, 13.68], [10.18, 0.06, 14.62], [1.4, 0.04, 14.64], [4.38, 0.12, 14.68], [7.2, 0.14, 14.67], [2.91, 2.45, 15.6], [8.66, 2.5, 15.55], [5.78, 2.53, 15.59], [0.02, 2.47, 15.6], [10.15, 4.85, 16.23], [1.48, 4.81, 16.39], [4.39, 4.87, 16.38], [7.25, 4.88, 16.3], [0.02, 0.09, 17.17], [5.79, 0.12, 17.17], [2.89, 0.09, 17.19], [8.69, 0.11, 17.17], [10.13, 2.45, 18.03], [1.46, 2.44, 18.07], [4.35, 2.46, 18.06], [7.24, 2.47, 18.04], [0.0, 4.82, 18.83], [2.9, 4.81, 18.85], [8.7, 4.82, 18.8], [5.81, 4.84, 18.84], [7.24, 0.13, 19.67], [4.34, 0.12, 19.68], [1.45, 0.1, 19.69], [10.12, 0.12, 19.69], [0.01, 2.46, 20.58], [5.79, 2.48, 20.57], [8.67, 2.47, 20.58], [2.91, 2.46, 20.6], [4.34, 4.86, 21.3], [7.24, 4.86, 21.29], [1.44, 4.83, 21.3], [10.14, 4.84, 21.29], [5.79, 0.13, 22.15], [2.91, 0.12, 22.2], [8.66, 0.13, 22.2], [0.01, 0.1, 22.22], [10.07, 2.38, 23.18], [1.5, 2.38, 23.19], [4.36, 2.42, 23.31], [7.2, 2.42, 23.3], [8.65, 11.65, 2.74], [2.9, 11.65, 2.74], [5.77, 11.64, 2.77], [-0.0, 11.7, 2.78], [1.42, 9.3, 3.4], [10.13, 9.3, 3.4], [7.22, 9.28, 3.47], [4.33, 9.28, 3.46], [-0.01, 14.06, 4.34], [5.77, 14.04, 4.35], [8.66, 14.05, 4.34], [2.88, 14.04, 4.35], [1.44, 11.7, 5.22], [10.1, 11.69, 5.2], [7.21, 11.69, 5.21], [4.32, 11.69, 5.22], [-0.01, 9.34, 5.96], [8.66, 9.33, 5.98], [2.87, 9.34, 5.98], [5.77, 9.32, 5.99], [4.31, 14.04, 6.85], [7.21, 14.04, 6.84], [10.09, 14.05, 6.83], [1.43, 14.05, 6.86], [-0.01, 11.7, 7.74], [5.77, 11.68, 7.74], [2.88, 11.69, 7.76], [8.64, 11.69, 7.72], [7.22, 9.3, 8.47], [4.32, 9.3, 8.46], [10.11, 9.33, 8.46], [1.42, 9.33, 8.45], [5.76, 14.04, 9.32], [8.62, 14.05, 9.35], [2.89, 14.05, 9.38], [-0.01, 14.06, 9.4], [1.48, 11.78, 10.36], [10.05, 11.77, 10.27], [7.19, 11.75, 10.44], [4.36, 11.76, 10.46], [8.68, 9.37, 10.85], [2.88, 9.38, 10.83], [5.78, 9.34, 10.9], [-0.03, 9.45, 10.9], [1.56, 14.12, 11.91], [4.34, 14.05, 11.91], [7.18, 14.06, 11.9], [9.92, 14.11, 11.86], [0.0, 11.93, 12.91], [7.17, 9.54, 13.17], [4.37, 9.48, 13.18], [10.08, 9.44, 13.24], [1.49, 9.5, 13.21], [8.6, 11.95, 13.68], [2.97, 11.94, 13.68], [5.79, 12.04, 13.68], [10.19, 7.12, 14.64], [1.49, 7.2, 14.74], [4.45, 7.21, 14.73], [7.22, 7.22, 14.69], [2.92, 9.56, 15.56], [8.68, 9.59, 15.57], [5.81, 9.6, 15.6], [0.01, 9.53, 15.58], [10.16, 11.94, 16.23], [1.44, 11.92, 16.22], [4.35, 11.95, 16.29], [7.24, 11.96, 16.29], [0.02, 7.16, 17.17], [5.82, 7.21, 17.2], [2.92, 7.18, 17.22], [8.7, 7.19, 17.18], [10.13, 9.54, 18.04], [1.46, 9.53, 18.03], [4.35, 9.55, 18.05], [7.24, 9.55, 18.05], [0.02, 11.89, 18.79], [2.89, 11.9, 18.8], [8.68, 11.91, 18.8], [5.79, 11.92, 18.81], [7.25, 7.21, 19.68], [4.35, 7.21, 19.69], [1.45, 7.19, 19.7], [10.13, 7.19, 19.69], [0.01, 9.54, 20.56], [5.79, 9.57, 20.57], [8.68, 9.55, 20.58], [2.9, 9.55, 20.58], [4.34, 11.94, 21.28], [7.24, 11.94, 21.28], [1.44, 11.91, 21.29], [10.13, 11.91, 21.3], [5.79, 7.21, 22.15], [2.91, 7.21, 22.2], [8.66, 7.2, 22.2], [0.0, 7.18, 22.22], [10.07, 9.46, 23.19], [1.5, 9.46, 23.19], [4.36, 9.5, 23.3], [7.2, 9.5, 23.3], [1.63, 6.08, 13.16]]}, "run_times": ["search for forms and paths on the learned potential PET-MAD (241 atoms): 20,709 s on 16 vCPUs (AMD EPYC).", "r²SCAN relaxations of forms, paths and saddles in the DFT code, 42 runs (109 to 241 atoms): 111 to 3,037 s each on 8 vCPUs (AMD EPYC, Intel Xeon).", "search for forms and paths on the learned potential PET-MAD, 13 runs (109 to 241 atoms): 3 to 4,540 s each on 8 vCPUs (AMD EPYC, Intel Xeon).", "r²SCAN single point, with a search for lower electronic states, in the DFT code, 17 runs (240 to 241 atoms): 45 to 62 s each on one H100.", "PBEsol stresses of the perfect crystal, for its lattice, in the DFT code (4 atoms): 5 s on 16 vCPUs (AMD EPYC).", "PBEsol single point, with a search for lower electronic states, in the DFT code, 5 runs (240 to 241 atoms): 27 to 32 s each on one H100.", "RPBE stresses of the perfect crystal, for its lattice, in the DFT code (4 atoms): 5 s on 16 vCPUs (AMD EPYC).", "RPBE single point, with a search for lower electronic states, in the DFT code, 5 runs (240 to 241 atoms): 29 to 33 s each on one H100.", "r²SCAN single point, with a search for lower electronic states, in the DFT code, in which at least one calculation stopped for want of memory: 258 s on 16 vCPUs (Intel Xeon).", "PBEsol single point, with a search for lower electronic states, in the DFT code, in which at least one calculation stopped for want of memory: 94 s on 16 vCPUs (AMD EPYC).", "RPBE single point, with a search for lower electronic states, in the DFT code, in which at least one calculation stopped for want of memory: 93 s on 16 vCPUs (AMD EPYC).", "r²SCAN single point, with a search for lower electronic states, in the DFT code, 5 runs (108 to 109 atoms): 319 to 663 s each on 8 vCPUs (AMD EPYC, Intel Xeon).", "PBEsol single point, with a search for lower electronic states, in the DFT code, 3 runs (108 to 109 atoms): 110 to 201 s each on 8 vCPUs (AMD EPYC, Intel Xeon).", "RPBE single point, with a search for lower electronic states, in the DFT code, 3 runs (108 to 109 atoms): 113 to 221 s each on 8 vCPUs (AMD EPYC, Intel Xeon)."]}